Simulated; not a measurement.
{"material": "P3₁21 GaPO₄(0001) on P-3m1 CaMg₂Bi₂(0001)", "family": "junctions of semiconductors and insulators", "design": {"substrate": "CaMg2Bi2", "film": "GaPO4", "fit": 1}, "method": "One abrupt interface between two stoichiometric slabs in vacuum, at 0 K, with the film strained to the substrate. Indices are on the axes of each space group's standard setting. Each crystal was relaxed beforehand in r²SCAN+rVV10 in VASP. The learned potential PET-MAD ranked its faces and endings, and with D3 chose the arrangement, and but for magnetic metals and some other magnets set the film's thinning and inner displacements and each slab's far face, which DFT holds as they are. r²SCAN+rVV10 in our DFT code (PAW, 480 eV, dipole correction) relaxed up to 6 Å on each side of the interface, and the same atoms of each slab alone, for up to three pairs of endings. The values are those of the pair with the highest work of separation less the cost of its two cuts, which is the potential's less what the bare slabs gain in DFT. Band edges are those of the unstrained bulk crystals in HSE06, plus any spin–orbit shift, lined up by the atoms' potentials in each slab's middle, and followed to the interface along any field there. The spin–orbit shifts of CaMg₂Bi₂ are HSE06's own, on that build. They're how far the whole zone's edges move, against the mean potential, when the coupling is turned on. The spin–orbit shifts of GaPO₄ are from r²SCAN in VASP.", "check_against_measurements": {"summary": "The valence offsets were compared with published measurements on 103 pairs, whatever face was measured, and the conduction offsets on 40, many of them derived from measured gaps. They were 0.91 and 0.93 eV off (root mean square). Half of the valence offsets were within 0.38 eV, but 19 missed by over 1 eV, and the worst by 3.9 eV. Sorted afterwards, those with a face that is said to be made neutral by a partly filled plane, or with a warning of a field, did no better than predicting no change, and those with a gap of over 6 eV were about 1.2 eV off. The work and the dipole are unchecked. About a fifth of the library was added after this comparison: most of its magnets, ordered alloys and semimetals, every crystal of over 24 atoms, and those with Pr, Nd or a noble gas.", "properties": {"valence offset": {"bar": "missed, with a mean error in a change of 0.92 eV, against a bar of 0.35 and 1.76 for predicting no change", "least_change_taken_as_resolved": "0.95 eV"}, "conduction offset": {"bar": "missed, with a mean error in a change of 0.70 eV, against a bar of 0.35 and 1.42 for predicting no change", "least_change_taken_as_resolved": "0.95 eV"}}}, "warnings": ["Nothing tests how far the two crystals would react in time, or whether this interface could be grown. Other faces, endings or oxygen contents can give very different values."], "caution": "Some of these results are doubtful; see the notes after them.", "substrate": {"formula": "CaMg2Bi2", "space_group": "P-3m1", "lattice_lengths_A": [4.734, 4.734, 7.651], "face": "(0001)", "cells_in_the_ending": 1, "outer_planes_before_relaxing": "Mg, Bi at 1.0 Å, Ca at 2.8 Å", "on_the_relaxed_bare_face": "each element's outermost atom lies at a depth of 0.0 Å for Mg, 0.6 Å for Bi and 2.6 Å for Ca", "hse06_gap_eV": 0.5, "r2scan_rvv10_gap_without_spin_orbit_coupling_eV": 1.05, "spin_orbit_coupling_included": true, "bare_ionisation_energy_eV": 3.22, "bare_electron_affinity_eV": 2.72}, "film": {"formula": "GaPO4", "space_group": "P3_121", "lattice_lengths_A": [4.842, 4.842, 11.032], "face": "(0001)", "cells_in_the_ending": 2, "outer_planes_before_relaxing": "Ga, O₂ at 0.6 Å, O₂ at 1.4 Å, P₂ at 1.8 Å", "on_the_relaxed_bare_face": "each element's outermost atom lies at a depth of 0.0 Å for O, 1.3 Å for Ga and 1.3 Å for P", "note": "The lattice lengths are the unstrained crystal's, and the bare levels the strained film's.", "hse06_gap_eV": 6.71, "r2scan_rvv10_gap_without_spin_orbit_coupling_eV": 5.38, "spin_orbit_coupling_included": true, "bare_ionisation_energy_eV": 10.43, "bare_electron_affinity_eV": 3.72}, "fit": "2 cells of GaPO₄(0001) on 2 of CaMg₂Bi₂(0001), with [1-210] along [11-20], in 38.8 Å² and 102 atoms; the film is strained by −2.2% and −2.2% in the plane and +1.7% along its normal", "values": {"valence_offset_eV": -5.33, "conduction_offset_eV": 0.88, "work_of_separation_J_per_m2": null, "shortest_distance_across_A": 1.95, "interface_dipole_eV": 1.88, "alignment": "straddling (type I), with the lower conduction edge in CaMg₂Bi₂ and the higher valence edge in CaMg₂Bi₂"}, "standard_errors": {}, "definitions": {"valence_offset_eV": "The film's valence edge less the substrate's.", "conduction_offset_eV": "The film's conduction edge less the substrate's.", "work_of_separation_J_per_m2": "The energy to part the interface into two relaxed slabs, with the film still strained.", "shortest_distance_across_A": "The shortest distance between an atom of the substrate and one of the film.", "interface_dipole_eV": "How far joining raises the film's levels against the substrate's, from where a common vacuum level puts them."}, "search": ["CaMg₂Bi₂ ends, before relaxing and in one cell of its face, in Mg, Bi at 1.0 Å, Ca at 2.8 Å", "GaPO₄(0001) is made neutral by a partly filled outer plane, and ends, before relaxing and in 2 cells of its face, in Ga, O₂ at 0.6 Å, O₂ at 1.4 Å, P₂ at 1.8 Å", "GaPO₄ is chiral, and the search may have laid it in either hand"], "other_endings": [], "bonding": "shortest distance across 1.95 Å (O–Mg, the film's atom first); contacts within 1.17 times their covalent radii and 0.7 Å of both atoms' shortest: O–Mg 12.9 per nm² at 1.95–2.12 Å, P–Mg 2.6 per nm² at 2.60 Å, Ga–Bi 7.7 per nm² at 2.84–3.11 Å, Ga–Ca 2.6 per nm² at 3.22 Å", "structure": {"cell_A": [[4.734, 0.0, 0.0], [0.0, 8.2, 0.0], [0.0, 0.0, 57.6]], "symbols": "Mg Bi Ca Bi Mg Mg Bi Ca Bi Mg Mg Bi Ca Bi Mg Mg Bi Ca Bi Mg Mg Bi Ca Bi Mg Mg Bi Ca Bi Mg Ga O O O O P P O O O O Ga Ga O O O O P P O O O O Ga Ga O O O O P P O O O O Ga Ga O O O O P P O O O O Ga Ga O O O O P P O O O O Ga Ga O O O O P P O O O O Ga", "substrate_atoms": 30, "positions_from_the_learned_potential_A": [[2.37, 1.37, 7.0], [0.0, 2.74, 7.62], [0.0, 0.0, 9.59], [2.37, 1.37, 11.45], [0.0, 2.73, 12.44], [2.37, 1.37, 14.41], [0.0, 2.73, 15.4], [0.0, 0.0, 17.25], [2.37, 1.37, 19.1], [0.0, 2.73, 20.09], [2.37, 1.37, 22.06], [0.01, 2.73, 23.07], [4.7, 0.0, 24.9], [2.35, 1.26, 26.85], [1.64, 2.9, 29.1], [4.73, 5.47, 7.0], [2.37, 6.84, 7.62], [2.37, 4.1, 9.59], [4.73, 5.47, 11.45], [2.37, 6.83, 12.44], [4.73, 5.47, 14.41], [2.37, 6.83, 15.4], [2.37, 4.1, 17.25], [4.73, 5.47, 19.1], [2.37, 6.83, 20.09], [4.73, 5.47, 22.06], [2.36, 6.83, 23.03], [2.4, 4.04, 24.92], [0.11, 5.49, 26.57], [2.58, 5.81, 28.05], [4.15, 4.16, 49.34], [1.78, 1.56, 50.6], [4.2, 5.75, 50.3], [2.39, 3.69, 49.33], [4.49, 8.05, 49.07], [1.8, 2.23, 49.31], [3.97, 6.67, 49.04], [0.26, 2.61, 48.76], [2.5, 6.56, 48.6], [2.34, 1.5, 48.05], [4.67, 5.56, 47.98], [4.08, 1.4, 47.5], [1.66, 5.66, 47.26], [4.68, 8.15, 46.58], [2.3, 4.11, 46.59], [4.08, 2.58, 45.95], [1.78, 6.68, 45.77], [3.23, 3.74, 45.41], [0.86, 7.84, 45.41], [1.74, 0.84, 45.05], [4.11, 4.94, 45.05], [2.39, 3.42, 44.18], [0.02, 7.52, 44.18], [1.7, 1.87, 43.53], [4.06, 5.97, 43.53], [0.01, 2.05, 42.9], [2.38, 6.15, 42.9], [2.57, 1.32, 42.02], [0.2, 5.42, 42.02], [4.05, 1.48, 41.66], [1.68, 5.58, 41.66], [4.61, 0.1, 41.27], [2.24, 4.2, 41.27], [4.24, 2.41, 40.46], [1.87, 6.51, 40.46], [3.2, 3.74, 39.79], [0.84, 7.84, 39.79], [1.89, 0.97, 39.14], [4.26, 5.07, 39.14], [2.25, 3.26, 38.3], [4.61, 7.36, 38.3], [1.69, 1.89, 37.93], [4.06, 5.99, 37.93], [0.22, 2.09, 37.55], [2.59, 6.19, 37.55], [2.39, 1.26, 36.71], [0.02, 5.36, 36.71], [4.06, 1.5, 36.06], [1.7, 5.6, 36.06], [4.7, 8.14, 35.39], [2.33, 4.04, 35.39], [4.15, 2.57, 34.58], [1.78, 6.67, 34.58], [3.22, 3.73, 34.19], [0.86, 7.83, 34.19], [1.79, 0.79, 33.78], [4.12, 4.91, 33.79], [2.35, 3.45, 32.95], [4.72, 7.54, 32.97], [1.62, 1.9, 32.36], [3.96, 6.02, 32.36], [4.62, 1.87, 31.8], [2.27, 6.28, 31.73], [2.45, 1.78, 30.65], [0.09, 5.54, 30.82], [4.01, 1.64, 30.4], [1.54, 5.87, 30.45], [4.31, 0.25, 29.85], [2.18, 4.66, 29.73], [4.45, 2.72, 29.44], [1.67, 6.98, 29.38], [0.3, 8.03, 28.1]], "relaxed_positions_A": [[2.37, 1.37, 7.0], [0.0, 2.74, 7.62], [0.0, 0.0, 9.59], [2.37, 1.37, 11.45], [0.0, 2.73, 12.44], [2.37, 1.37, 14.41], [0.0, 2.73, 15.4], [0.0, 0.0, 17.25], [2.37, 1.37, 19.1], [0.0, 2.73, 20.09], [2.37, 1.37, 22.06], [0.01, 2.73, 23.09], [4.73, -0.04, 24.86], [2.37, 1.26, 26.92], [1.62, 2.97, 29.11], [4.73, 5.47, 7.0], [2.37, 6.84, 7.62], [2.37, 4.1, 9.59], [4.73, 5.47, 11.45], [2.37, 6.83, 12.44], [4.73, 5.47, 14.41], [2.37, 6.83, 15.4], [2.37, 4.1, 17.25], [4.73, 5.47, 19.1], [2.37, 6.83, 20.09], [4.73, 5.47, 22.06], [2.37, 6.82, 23.04], [2.42, 4.08, 24.91], [0.12, 5.44, 26.67], [2.58, 5.86, 28.12], [4.12, 4.19, 49.39], [1.75, 1.59, 50.64], [4.17, 5.78, 50.34], [2.36, 3.72, 49.38], [4.46, 8.08, 49.12], [1.77, 2.26, 49.35], [3.95, 6.7, 49.08], [0.24, 2.65, 48.81], [2.48, 6.6, 48.64], [2.31, 1.53, 48.1], [4.65, 5.59, 48.03], [4.06, 1.43, 47.55], [1.64, 5.69, 47.3], [4.65, 8.18, 46.62], [2.27, 4.14, 46.64], [4.06, 2.61, 45.99], [1.76, 6.71, 45.81], [3.21, 3.77, 45.45], [0.84, 7.87, 45.45], [1.72, 0.87, 45.09], [4.08, 4.97, 45.09], [2.36, 3.45, 44.22], [-0.01, 7.55, 44.22], [1.67, 1.9, 43.58], [4.04, 6.0, 43.58], [-0.02, 2.08, 42.94], [2.35, 6.18, 42.94], [2.55, 1.35, 42.07], [0.18, 5.45, 42.07], [4.02, 1.51, 41.7], [1.66, 5.61, 41.7], [4.58, 0.13, 41.32], [2.21, 4.23, 41.32], [4.21, 2.45, 40.51], [1.85, 6.54, 40.51], [3.18, 3.77, 39.83], [0.81, 7.87, 39.83], [1.86, 1.0, 39.18], [4.23, 5.1, 39.18], [2.22, 3.29, 38.35], [4.59, 7.39, 38.35], [1.67, 1.92, 37.97], [4.03, 6.02, 37.97], [0.19, 2.12, 37.59], [2.56, 6.22, 37.59], [2.36, 1.29, 36.76], [-0.0, 5.39, 36.76], [4.04, 1.54, 36.1], [1.67, 5.64, 36.1], [4.67, 8.17, 35.44], [2.3, 4.07, 35.44], [4.12, 2.6, 34.62], [1.76, 6.7, 34.62], [3.19, 3.76, 34.23], [0.83, 7.86, 34.23], [1.76, 0.82, 33.82], [4.09, 4.94, 33.83], [2.3, 3.46, 33.01], [4.67, 7.56, 33.03], [1.6, 1.91, 32.37], [3.93, 6.05, 32.38], [4.59, 1.9, 31.85], [2.24, 6.31, 31.8], [2.43, 1.82, 30.68], [0.08, 5.56, 30.86], [3.99, 1.66, 30.45], [1.53, 5.91, 30.5], [4.29, 0.27, 29.91], [2.18, 4.7, 29.8], [4.45, 2.74, 29.49], [1.66, 7.02, 29.45], [0.18, 8.08, 28.08]], "largest_force_eV_per_A": 0.029}, "notes_on_the_results": {"warnings": ["GaPO₄'s bare levels, and so the dipole, are those of its partly filled plane, and may be far from a real surface's. So may the line-up, where the crystals hardly bond.", "The joined cell has rearranged, moving an atom of Mg in CaMg₂Bi₂ by 2.1 Å, and another search could end elsewhere.", "The crystals have begun to react or mix, and the values include that. These atoms have lost at least half of their shortest bonds to their own crystal, and are bonded to the other: 1 Mg of CaMg₂Bi₂ (from Bi to O).", "Alone, the slab of GaPO₄ has rearranged, moving an atom of Ga by 1.9 Å. Its bare levels are that slab's, and the work is measured against it.", "The comparison with measurements had no search of the whole zone, and took every spin–orbit shift from r²SCAN, so it doesn't test how the edges of CaMg₂Bi₂ are found here."], "why_null": "Values of work_of_separation_J_per_m2 that aren't known to be sound are left out."}, "run_times": ["structure search with the learned potential PET-MAD and D3 (102 atoms): 438 s on 16 vCPUs (AMD EPYC).", "r²SCAN+rVV10 potentials and edges of a bulk crystal in our DFT code, 2 runs (5 to 18 atoms): 5 to 11 s each on 16 vCPUs (AMD EPYC).", "HSE06 band edges of a bulk crystal in our DFT code, 2 runs (5 to 18 atoms): 15 to 16 s each on 16 vCPUs (AMD EPYC).", "r²SCAN+rVV10 relaxation of a slab in our DFT code, 3 runs (30 to 102 atoms): 15 to 259 s each on 16 vCPUs (AMD EPYC).", "r²SCAN+rVV10 single point of a slab in our DFT code, 3 runs (30 to 102 atoms): 24 to 151 s each on 16 vCPUs (AMD EPYC, Intel Xeon).", "HSE06 band edges of CaMg₂Bi₂, at listed points and over the zone, in our DFT code (5 atoms): 13 s on 16 vCPUs (AMD EPYC).", "HSE06 band edges of CaMg₂Bi₂ over the zone, without and with spin–orbit coupling, each started from r²SCAN, in our DFT code (5 atoms): 109 s on 16 vCPUs (Intel Xeon).", "HSE06 band edges of GaPO₄, at listed points and over the zone, in our DFT code (18 atoms): 26 s on 16 vCPUs (AMD EPYC)."]}